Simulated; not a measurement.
{"material": "Fd-3m HfW₂(100) on I4/mmm Ba₄Sb₂O(001)", "family": "metals on semiconductors and insulators", "design": {"substrate": "Ba4Sb2O", "film": "HfW2", "fit": 1}, "method": "One abrupt interface between two stoichiometric slabs in vacuum, at 0 K, with the film strained to the substrate. Indices are on the axes of each space group's standard setting. Each crystal was relaxed beforehand in r²SCAN+rVV10 in VASP. The learned potential PET-MAD ranked its faces and endings, and with D3 chose the arrangement, and but for magnetic metals and some other magnets set the film's thinning and inner displacements and each slab's far face, which DFT holds as they are. r²SCAN+rVV10 in our DFT code (PAW, 480 eV, dipole correction) relaxed up to 6 Å on each side of the interface, and the same atoms of each slab alone, for up to three pairs of endings. The values are those of the pair with the highest work of separation less the cost of its two cuts, which is the potential's less what the bare slabs gain in DFT. Band edges are those of the unstrained bulk crystals in HSE06, plus any spin–orbit shift from r²SCAN in VASP, lined up by the atoms' potentials in each slab's middle, and followed to the interface along any field there.", "check_against_measurements": {"summary": "The barriers were compared with published measurements on 249 pairs, whatever face was measured and with a pair's two barriers related by its measured gap, and were 0.45 eV off for electrons and 0.53 for holes (root mean square), with the largest misses on wide gaps. Their differences between two substrates under one metal beat predicting none, though for electrons only narrowly without the gaps of over 5 eV, but those between two metals on one substrate didn't: they were 0.44 eV off against 0.38, though 70% of those measured at 0.2 eV or more had the right sign. The works were compared with those of 62 pairs, mostly from liquid drops on ceramics or glass and then raised by 28% (the median by which the solid metals' calculated surface energies exceed their liquids' measured surface tensions), and were 0.76 J/m² too high on average, most of all on nitrides, SiC and diamond, and their differences were worse than predicting none (1.04 against 0.54 J/m²). The dipole is unchecked. Where two metals' barriers were calculated to differ by 0.65 eV or more, the measured difference was typically a third of that, so a ranking of metals is the calculation's, and may not hold in real contacts. The 25 electron barriers that were calculated at 0.6 eV or less, with 1.5 eV or more for holes, were 0.5 eV too low on average. About a fifth of the library was added after this comparison: most of its magnets, ordered alloys and semimetals, every crystal of over 24 atoms, and those with Pr, Nd or a noble gas. Eleven electron barriers with those metals, seven of them Cr's, were then 0.77 eV off, or 0.43 without Cr on BN, which was 2.2 eV too low. Three more were stopped unfinished.", "properties": {"electron barrier": {"bar": "missed, with an error in a change of substrate of 0.63 eV, against a bar of 0.40 and 1.31 for predicting no change", "least_change_taken_as_resolved": "0.65 eV"}, "hole barrier": {"bar": "missed, with an error in a change of substrate of 0.80 eV, against a bar of 0.40 and 1.71 for predicting no change", "least_change_taken_as_resolved": "0.8 eV"}}, "failed": {"a barrier's change between two metals on one substrate": "an error of 0.44 eV, against a bar of 0.40 and 0.38 for predicting no change", "work of separation": "an error in a change of 1.04 J/m², against a bar of 0.45 and 0.54 for predicting no change"}}, "known_limit": "Against measurements of liquid metals on crystals with a gap, this method's works of separation did worse than predicting no change. They are those of ideal, clean faces, and can be many times the measured ones, above all on diamond, SiC and nitrides. Our DFT code often warns that a k-mesh, which is shifted off Γ, lacks the crystal's symmetry. For 107 bulk crystals with that warning, the HSE06 gaps were within 0.1 eV of VASP's. Its effect on the slabs is untested.", "warnings": ["Nothing tests how far the two crystals would react in time, or whether this interface could be grown. Other faces, endings or oxygen contents can give very different values."], "substrate": {"formula": "Ba4Sb2O", "space_group": "I4/mmm", "lattice_lengths_A": [5.251, 5.251, 18.231], "face": "(001)", "cells_in_the_ending": 1, "outer_planes_before_relaxing": "Ba, Sb at 0.6 Å", "on_the_relaxed_bare_face": "each element's outermost atom lies at a depth of 0.0 Å for Ba, 0.5 Å for Sb and 2.6 Å for O", "hse06_gap_eV": 0.96, "r2scan_rvv10_gap_without_spin_orbit_coupling_eV": 0.91, "spin_orbit_coupling_included": true, "bare_ionisation_energy_eV": 3.44, "bare_electron_affinity_eV": 2.49}, "film": {"formula": "HfW2", "space_group": "Fd-3m", "lattice_lengths_A": [7.558, 7.558, 7.558], "face": "(100)", "cells_in_the_ending": 1, "outer_planes_before_relaxing": "W₂, Hf at 0.9 Å, W₂ at 1.9 Å, Hf at 2.8 Å", "on_the_relaxed_bare_face": "each element's outermost atom lies at a depth of 0.0 Å for W and 0.9 Å for Hf", "note": "The lattice lengths are the unstrained crystal's, and the bare levels the strained film's.", "bare_work_function_eV": 4.21}, "fit": "1 cell of HfW₂(100) on 1 of Ba₄Sb₂O(001), with [01-1] along [010], in 27.6 Å² and 42 atoms; the film is strained by −1.7% and −1.7% in the plane and +1.7% along its normal", "values": {"electron_barrier_eV": 0.39, "hole_barrier_eV": 0.56, "work_of_separation_J_per_m2": 2.05, "shortest_distance_across_A": 2.89, "interface_dipole_eV": 1.34}, "standard_errors": {}, "definitions": {"electron_barrier_eV": "The substrate's conduction edge less the Fermi level.", "hole_barrier_eV": "The Fermi level less the substrate's valence edge.", "work_of_separation_J_per_m2": "The energy to part the interface into two relaxed slabs, with the film still strained.", "shortest_distance_across_A": "The shortest distance between an atom of the substrate and one of the film.", "interface_dipole_eV": "How far joining raises the film's levels against the substrate's, from where a common vacuum level puts them."}, "search": ["the learned potential PET-MAD, with D3's dispersion, relaxed 32 placings of 2 pairs of endings, and has a work of separation of 2.12 J/m² for this one", "Ba₄Sb₂O ends, before relaxing and in one cell of its face, in Ba, Sb at 0.6 Å", "HfW₂ ends, before relaxing and in one cell of its face, in W₂, Hf at 0.9 Å, W₂ at 1.9 Å, Hf at 2.8 Å"], "other_endings": ["in the same DFT with HfW₂ ending in Hf, W₂ at 0.9 Å, Hf at 1.9 Å, W₂ at 2.8 Å, which ranks 0.42 J/m² behind: electron barrier 0.70 eV, hole barrier 0.26 eV, dipole +0.82 eV and work of separation 1.63 J/m², with a bare work function of 4.00 eV for HfW₂ and Hf–Sb nearest across (its joined cell's furthest atom, of O, moved 0.31 Å)"], "bonding": "shortest distance across 2.89 Å (W–Sb, the film's atom first); contacts within 1.17 times their covalent radii and 0.7 Å of both atoms' shortest: W–Sb 7.3 per nm² at 2.89 Å, W–Ba 21.8 per nm² at 3.52–3.95 Å, Hf–Ba 7.3 per nm² at 3.90 Å", "structure": {"cell_A": [[5.251, 0.0, 0.0], [0.0, 5.251, 0.0], [0.0, 0.0, 51.84]], "symbols": "Ba Sb Ba Ba O Sb Ba Ba Sb Ba Ba O Sb Ba Ba Sb Ba Ba O Sb Ba Hf W W Hf W W Hf W W Hf W W Hf W W Hf W W Hf W W", "substrate_atoms": 21, "positions_from_the_learned_potential_A": [[5.25, 0.0, 6.62], [2.63, 2.63, 7.19], [2.62, 5.25, 9.6], [0.0, 2.63, 9.61], [0.01, 0.0, 9.26], [2.63, 2.63, 12.24], [0.0, 0.0, 12.84], [2.63, 2.63, 15.74], [5.25, 5.25, 16.34], [0.0, 2.63, 18.85], [2.63, 0.0, 18.85], [2.63, 2.63, 18.85], [0.0, 0.0, 21.36], [2.63, 2.63, 21.96], [5.25, 5.25, 24.86], [2.63, 2.63, 25.46], [2.63, 0.0, 27.81], [5.25, 2.63, 27.97], [0.0, 5.25, 27.67], [2.63, 2.63, 30.42], [0.0, 5.24, 31.12], [0.0, 2.62, 45.22], [3.94, 5.24, 44.5], [1.33, 5.24, 44.5], [2.63, 2.61, 43.52], [5.25, 1.29, 42.59], [0.0, 3.92, 42.58], [2.62, 5.23, 41.63], [1.31, 2.61, 40.67], [3.94, 2.61, 40.67], [5.25, 5.23, 39.71], [2.62, 3.92, 38.75], [2.62, 1.29, 38.75], [5.25, 2.61, 37.78], [3.94, 5.23, 36.82], [1.31, 5.23, 36.82], [2.63, 2.61, 35.87], [0.0, 1.29, 34.88], [5.25, 3.93, 34.87], [2.63, 5.23, 34.04], [1.36, 2.61, 33.02], [3.89, 2.61, 33.02]], "relaxed_positions_A": [[5.25, 0.0, 6.62], [2.63, 2.63, 7.19], [2.62, 5.25, 9.6], [0.0, 2.63, 9.61], [0.01, 0.0, 9.26], [2.63, 2.63, 12.24], [0.0, 0.0, 12.84], [2.63, 2.63, 15.74], [5.25, 5.25, 16.34], [0.0, 2.63, 18.85], [2.63, 0.0, 18.85], [2.63, 2.63, 18.85], [0.0, 0.0, 21.36], [2.63, 2.63, 21.96], [5.25, 5.25, 24.86], [2.63, 2.63, 25.46], [2.63, -0.0, 27.82], [5.25, 2.62, 27.97], [0.0, 5.25, 27.65], [2.63, 2.62, 30.41], [-0.0, 5.24, 31.15], [0.01, 2.62, 45.22], [3.94, 5.24, 44.51], [1.33, 5.24, 44.51], [2.63, 2.61, 43.52], [5.25, 1.3, 42.59], [0.0, 3.93, 42.59], [2.63, 5.24, 41.63], [1.32, 2.61, 40.67], [3.94, 2.61, 40.67], [5.25, 5.24, 39.71], [2.63, 3.92, 38.75], [2.63, 1.3, 38.75], [5.25, 2.61, 37.78], [3.94, 5.24, 36.82], [1.31, 5.23, 36.82], [2.63, 2.61, 35.89], [0.0, 1.3, 34.88], [5.25, 3.92, 34.87], [2.63, 5.24, 34.03], [1.42, 2.61, 33.03], [3.84, 2.61, 33.03]], "largest_force_eV_per_A": 0.071}, "run_times": ["structure search with the learned potential PET-MAD and D3 (42 atoms): 106 s on 16 vCPUs (AMD EPYC).", "r²SCAN+rVV10 potentials and edges of a bulk crystal in our DFT code (7 atoms): 7 s on 16 vCPUs (AMD EPYC).", "HSE06 band edges of a bulk crystal in our DFT code (7 atoms): 7 s on 16 vCPUs (AMD EPYC).", "r²SCAN+rVV10 relaxation of a slab in our DFT code, 5 runs (21 to 42 atoms): 36 to 199 s each on 16 vCPUs (AMD EPYC).", "r²SCAN+rVV10 single point of a slab in our DFT code, 5 runs (21 to 42 atoms): 21 to 209 s each on 16 vCPUs (AMD EPYC, Intel Xeon)."]}